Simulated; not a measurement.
{"series": "Conducting silicides", "what_changes": "the compound", "about": "These values are gathered from the members' own records, and the series may have further members that aren't given here. A pair of members is compared in the methods that have both. The methods disagree on it if two put it in opposite orders, each by more than any stated margin, and it's otherwise too close to tell if one is within that margin. Signs are counted likewise. A percentage is null where the mean size is within the margin. Agreement between methods doesn't show that they're right.", "quantities": [{"quantity": "the static energy of formation from the solid elements, in eV an atom", "methods_and_checks": ["Exact exchange with the random phase approximation (RPA) on PBEsol's orbitals, in the DFT code, on rev-vdW-DF2's structures, with a screening cutoff of 400 eV whose convergence wasn't tested. Fermi–Dirac smearing of 0.1 eV is roughly taken out by the mean of the energy and the free energy, which wasn't tested against narrower widths. The RPA's values haven't been checked against measurements. The functionals beside it: Plane-wave PAW DFT, with no Hubbard U or spin–orbit coupling. rev-vdW-DF2 made the structures, and the other functionals are single points on those. Each energy had a search for lower electronic states, and is extrapolated to no smearing. optB88-vdW is close kin to rev-vdW-DF2, so their agreement shows little, and RPBE has no dispersion, which leaves layered and molecular crystals strained or unbound."], "members": [{"member": "CoSi in P2_13 (198)", "note": "It's counted from ferromagnetic Co, for which the RPA is more doubtful.", "RPA": -0.499, "rev-vdW-DF2": -0.58, "r²SCAN+rVV10": -0.511, "optB88-vdW": -0.477, "RPBE": -0.552}, {"member": "CoSi2 in Fm-3m (225)", "note": "It's counted from ferromagnetic Co, for which the RPA is more doubtful.", "RPA": -0.342, "rev-vdW-DF2": -0.441, "r²SCAN+rVV10": -0.422, "optB88-vdW": -0.359, "RPBE": -0.417}, {"member": "IrSi in Pnma (62)", "RPA": -0.67, "rev-vdW-DF2": -0.644, "r²SCAN+rVV10": -0.721, "optB88-vdW": -0.602, "RPBE": -0.665}, {"member": "Mo3Si in Pm-3n (223)", "RPA": -0.301, "rev-vdW-DF2": -0.301, "r²SCAN+rVV10": -0.342, "optB88-vdW": -0.249, "RPBE": -0.311}, {"member": "MoSi2 in I4/mmm (139)", "RPA": -0.462, "rev-vdW-DF2": -0.447, "r²SCAN+rVV10": -0.494, "optB88-vdW": -0.328, "RPBE": -0.465}, {"member": "NbSi2 in P6_422 (181)", "RPA": -0.539, "rev-vdW-DF2": -0.519, "r²SCAN+rVV10": -0.56, "optB88-vdW": -0.409, "RPBE": -0.53}, {"member": "Ni2Si in Pnma (62)", "note": "It's counted from ferromagnetic Ni, for which the RPA is more doubtful.", "RPA": -0.457, "rev-vdW-DF2": -0.53, "r²SCAN+rVV10": -0.536, "optB88-vdW": -0.464, "RPBE": -0.517}, {"member": "NiSi in Pnma (62)", "note": "It's counted from ferromagnetic Ni, for which the RPA is more doubtful.", "RPA": -0.402, "rev-vdW-DF2": -0.488, "r²SCAN+rVV10": -0.485, "optB88-vdW": -0.42, "RPBE": -0.467}, {"member": "NiSi2 in Fm-3m (225)", "note": "It's counted from ferromagnetic Ni, for which the RPA is more doubtful.", "RPA": -0.245, "rev-vdW-DF2": -0.322, "r²SCAN+rVV10": -0.358, "optB88-vdW": -0.242, "RPBE": -0.318}, {"member": "PtSi in Pnma (62)", "RPA": -0.634, "rev-vdW-DF2": -0.635, "r²SCAN+rVV10": -0.684, "optB88-vdW": -0.581, "RPBE": -0.645}, {"member": "RhSi in Pnma (62)", "RPA": -0.798, "rev-vdW-DF2": -0.78, "r²SCAN+rVV10": -0.848, "optB88-vdW": -0.715, "RPBE": -0.793}, {"member": "RuSi in Pm-3m (221)", "RPA": -0.612, "rev-vdW-DF2": -0.578, "r²SCAN+rVV10": -0.662, "optB88-vdW": -0.477, "RPBE": -0.604}, {"member": "TaSi2 in P6_422 (181)", "RPA": -0.465, "rev-vdW-DF2": -0.44, "r²SCAN+rVV10": -0.483, "optB88-vdW": -0.33, "RPBE": -0.45}, {"member": "TiSi2 in Fddd (70)", "RPA": -0.503, "rev-vdW-DF2": -0.537, "r²SCAN+rVV10": -0.559, "optB88-vdW": -0.433, "RPBE": -0.521}, {"member": "WSi2 in I4/mmm (139)", "RPA": -0.312, "rev-vdW-DF2": -0.294, "r²SCAN+rVV10": -0.331, "optB88-vdW": -0.18, "RPBE": -0.307}], "agreement": {"margin": 0.01, "all methods": {"on_each_member's_sign": {"agree": 15, "disagree": 0}, "on_each_pair's_order": {"agree": 86, "disagree": 14, "too_close_to_tell": 5}}, "rev-vdW-DF2 against RPA": {"on_each_member's_sign": {"agree": 15, "disagree": 0}, "on_each_pair's_order": {"agree": 88, "disagree": 7, "too_close_to_tell": 10}, "mean_difference": -0.0197, "mean_absolute_difference_as_percent_of_the_mean_size": 8.4, "mean_absolute_difference_in_changes_between_members_as_percent_of_their_mean_size": 31.3}, "r²SCAN+rVV10 against RPA": {"on_each_member's_sign": {"agree": 15, "disagree": 0}, "on_each_pair's_order": {"agree": 94, "disagree": 4, "too_close_to_tell": 7}, "mean_difference": -0.0503, "mean_absolute_difference_as_percent_of_the_mean_size": 10.4, "mean_absolute_difference_in_changes_between_members_as_percent_of_their_mean_size": 18.5}, "optB88-vdW against RPA": {"on_each_member's_sign": {"agree": 15, "disagree": 0}, "on_each_pair's_order": {"agree": 88, "disagree": 11, "too_close_to_tell": 6}, "mean_difference": 0.065, "mean_absolute_difference_as_percent_of_the_mean_size": 14.6, "mean_absolute_difference_in_changes_between_members_as_percent_of_their_mean_size": 38.7}, "RPBE against RPA": {"on_each_member's_sign": {"agree": 15, "disagree": 0}, "on_each_pair's_order": {"agree": 93, "disagree": 3, "too_close_to_tell": 9}, "mean_difference": -0.0214, "mean_absolute_difference_as_percent_of_the_mean_size": 5.7, "mean_absolute_difference_in_changes_between_members_as_percent_of_their_mean_size": 21.2}}}]}